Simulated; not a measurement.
{"material": "Pa-3 ZnSe₂(100) on P4/nmm LaOF(001)", "family": "junctions of semiconductors and insulators", "design": {"substrate": "LaOF", "film": "ZnSe2", "fit": 1}, "method": "One abrupt interface between two stoichiometric slabs in vacuum, at 0 K, with the film strained to the substrate. Each crystal was relaxed beforehand in r²SCAN+rVV10 in VASP. The learned potential PET-MAD ranked its faces and endings, and with D3 chose the arrangement, and but for a ferromagnet set the film's thinning and inner displacements and each slab's far face, which DFT holds as they are. r²SCAN+rVV10 in our DFT code (PAW, 480 eV, dipole correction) relaxed up to 6 Å on each side of the interface, and the same atoms of each slab alone, for up to three pairs of endings. The values are those of the pair with the highest work of separation less what its two cuts cost in the potential. Band edges are those of the unstrained bulk crystals in HSE06, plus any spin–orbit shift from r²SCAN in VASP, lined up by the atoms' potentials in each slab's middle, and followed to the interface along any field there.", "check_against_measurements": {"summary": "The valence offsets were compared with published measurements on 103 pairs, whatever face was measured, and the conduction offsets on 40, many of them derived from measured gaps. They were 0.91 and 0.93 eV off (root mean square). Half of the valence offsets were within 0.38 eV, but 19 missed by over 1 eV, and the worst by 3.9 eV. Sorted afterwards, those with a face that is said to be made neutral by a partly filled plane, or with a warning of a field, did no better than predicting no change, and those with a gap of over 6 eV were about 1.2 eV off. The work and the dipole are unchecked. About a fifth of the library was added after this comparison: most of its magnets, ordered alloys and semimetals, every crystal of over 24 atoms, and those with Pr, Nd or a noble gas.", "properties": {"valence offset": {"bar": "missed, with a mean error in a change of 0.92 eV, against a bar of 0.35 and 1.76 for predicting no change", "least_change_taken_as_resolved": "0.95 eV"}, "conduction offset": {"bar": "missed, with a mean error in a change of 0.70 eV, against a bar of 0.35 and 1.42 for predicting no change", "least_change_taken_as_resolved": "0.95 eV"}}}, "known_limit": "An outer plane is only partly filled on LaOF(001) (which keeps F of a plane of F₂). Such a face's bare levels may be far from a real surface's, and so may the line-up where the crystals hardly bond. The comparison with measurements didn't count these among its partly filled polar planes.", "warnings": ["Nothing tests whether the two crystals would react, or whether this interface could be grown. Other faces, endings or oxygen contents can give very different values."], "caution": "Some of these results are doubtful; see the notes after them.", "substrate": {"formula": "LaOF", "space_group": "P4/nmm", "lattice_lengths_A": [4.059, 4.059, 5.797], "face": "(001)", "cells_in_the_ending": 1, "outer_planes_before_relaxing": "F, La at 1.6 Å, O₂ at 2.9 Å", "hse06_gap_eV": 6.39, "spin_orbit_coupling_included": true, "bare_ionisation_energy_eV": 7.66, "bare_electron_affinity_eV": 1.26}, "film": {"formula": "ZnSe2", "space_group": "Pa-3", "lattice_lengths_A": [6.28, 6.28, 6.28], "face": "(100)", "cells_in_the_ending": 1, "outer_planes_before_relaxing": "Se₂, Zn₂ at 0.7 Å, Se₂ at 1.4 Å", "hse06_gap_eV": 1.65, "spin_orbit_coupling_included": true, "bare_ionisation_energy_eV": 5.33, "bare_electron_affinity_eV": 3.68}, "fit": "2 cells of ZnSe₂(100) on 5 of LaOF(001), with [01-1] along [120], in 82.4 Å² and 216 atoms; the film is strained by +2.2% and +2.2% in the plane and −1.9% along its normal", "values": {"valence_offset_eV": 2.32, "conduction_offset_eV": -2.42, "work_of_separation_J_per_m2": 0.8, "shortest_distance_across_A": 2.07, "interface_dipole_eV": -0.0, "alignment": "straddling (type I), with the lower conduction edge in ZnSe₂ and the higher valence edge in ZnSe₂"}, "standard_errors": {}, "definitions": {"valence_offset_eV": "The film's valence edge less the substrate's.", "conduction_offset_eV": "The film's conduction edge less the substrate's.", "work_of_separation_J_per_m2": "The energy to part the interface into two relaxed slabs, with the film still strained.", "shortest_distance_across_A": "The shortest distance between an atom of the substrate and one of the film.", "interface_dipole_eV": "How far joining raises the film's levels against the substrate's, from where a common vacuum level puts them."}, "search": ["the learned potential PET-MAD, with D3's dispersion, relaxed 32 placings, and has a work of separation of 0.78 J/m² for this one", "LaOF ends, before relaxing and in one cell of its face, in F, La at 1.6 Å, O₂ at 2.9 Å", "ZnSe₂ ends, before relaxing and in one cell of its face, in Se₂, Zn₂ at 0.7 Å, Se₂ at 1.4 Å"], "other_endings": [], "bonding": "shortest distance across 2.07 Å (Zn–F, the film's atom first); contacts within 1.17 times their covalent radii and 0.7 Å of both atoms' shortest: Zn–F 4.9 per nm² at 2.07–2.09 Å, Se–La 7.3 per nm² at 3.17–3.79 Å", "structure": {"cell_A": [[4.059, 8.117, 0.0], [-8.117, 4.059, 0.0], [0.0, 0.0, 60.48]], "symbols": "F La O O La F F La O O La F F La O O La F F La O O La F F La O O La F F La O O La F F La O O La F F La O O La F F La O O La F F La O O La F F La O O La F F La O O La F F La O O La F F La O O La F F La O O La F F La O O La F F La O O La F F La O O La F F La O O La F F La O O La F Se Se Zn Zn Se Se Se Se Zn Zn Se Se Se Se Zn Zn Se Se Se Se Zn Zn Se Se Se Se Zn Zn Se Se Se Se Zn Zn Se Se Se Se Zn Zn Se Se Se Se Zn Zn Se Se Se Se Zn Zn Se Se Se Se Zn Zn Se Se Se Se Zn Zn Se Se Se Se Zn Zn Se Se Se Se Zn Zn Se Se Se Se Zn Zn Se Se Se Se Zn Zn Se Se Se Se Zn Zn Se Se", "substrate_atoms": 120, "positions_from_the_learned_potential_A": [[-4.03, 4.06, 6.76], [-4.06, 6.08, 8.12], [-4.06, 4.06, 9.51], [-2.03, 6.09, 9.27], [-2.03, 4.06, 10.65], [-4.06, 4.06, 12.31], [-2.03, 6.09, 12.31], [-4.06, 6.09, 13.96], [-4.06, 4.06, 15.21], [-2.03, 6.09, 15.21], [-2.03, 4.06, 16.47], [-4.06, 4.06, 18.11], [-2.03, 6.09, 18.11], [-4.06, 6.09, 19.75], [-4.06, 4.06, 21.01], [-2.03, 6.09, 21.01], [-2.03, 4.06, 22.26], [-4.06, 4.06, 23.91], [-2.03, 6.09, 23.91], [-4.06, 6.13, 25.63], [-4.03, 4.08, 26.7], [-2.05, 6.08, 26.93], [-2.09, 3.98, 28.09], [-3.97, 4.83, 29.48], [-4.03, 8.12, 6.76], [-4.06, 10.14, 8.12], [-4.06, 8.12, 9.51], [-2.03, 10.15, 9.27], [-2.03, 8.12, 10.65], [-4.06, 8.12, 12.31], [-2.03, 10.15, 12.31], [-4.06, 10.15, 13.96], [-4.06, 8.12, 15.21], [-2.03, 10.15, 15.21], [-2.03, 8.12, 16.47], [-4.06, 8.12, 18.11], [-2.03, 10.15, 18.11], [-4.06, 10.15, 19.75], [-4.06, 8.12, 21.01], [-2.03, 10.15, 21.01], [-2.03, 8.12, 22.26], [-4.06, 8.12, 23.91], [-2.03, 10.15, 23.91], [-4.1, 10.18, 25.56], [-4.07, 8.18, 26.91], [-2.05, 10.15, 26.64], [-1.97, 8.24, 27.98], [-2.53, 10.02, 29.58], [-8.09, 4.06, 6.76], [-0.0, 2.02, 8.12], [-0.0, 0.0, 9.51], [-6.09, 6.09, 9.27], [-6.09, 4.06, 10.65], [0.0, 0.0, 12.31], [-6.09, 6.09, 12.31], [-0.0, 2.03, 13.96], [0.0, 0.0, 15.21], [-6.09, 6.09, 15.21], [-6.09, 4.06, 16.47], [0.0, 0.0, 18.11], [-6.09, 6.09, 18.11], [-0.0, 2.03, 19.75], [0.0, 0.0, 21.01], [-6.09, 6.09, 21.01], [-6.09, 4.06, 22.26], [0.0, 0.0, 23.91], [-6.09, 6.09, 23.91], [0.07, 2.01, 25.63], [-4.06, 12.16, 26.94], [-6.06, 6.1, 26.98], [-5.93, 3.88, 28.08], [-0.02, 3.77, 29.59], [0.03, 4.06, 6.76], [-0.0, 6.08, 8.12], [-0.0, 4.06, 9.51], [2.03, 6.09, 9.27], [2.02, 4.06, 10.65], [-0.0, 4.06, 12.31], [2.03, 6.09, 12.31], [-0.0, 6.09, 13.96], [-0.0, 4.06, 15.21], [2.03, 6.09, 15.21], [2.03, 4.06, 16.47], [-0.0, 4.06, 18.11], [2.03, 6.09, 18.11], [-0.0, 6.09, 19.75], [-0.0, 4.06, 21.01], [2.03, 6.09, 21.01], [2.03, 4.06, 22.26], [-0.0, 4.06, 23.91], [2.03, 6.09, 23.91], [-0.05, 6.04, 25.54], [-0.0, 4.06, 26.81], [1.98, 6.11, 26.8], [1.97, 4.17, 28.11], [2.23, 6.43, 29.64], [0.03, 8.12, 6.76], [-0.0, 10.14, 8.12], [-0.0, 8.12, 9.51], [-2.03, 2.03, 9.27], [2.02, 8.12, 10.65], [-0.0, 8.12, 12.31], [-2.03, 2.03, 12.31], [0.0, 10.15, 13.96], [-0.0, 8.12, 15.21], [-2.03, 2.03, 15.21], [2.03, 8.12, 16.47], [-0.0, 8.12, 18.11], [-2.03, 2.03, 18.11], [0.0, 10.15, 19.75], [-0.0, 8.12, 21.01], [-2.03, 2.03, 21.01], [2.03, 8.12, 22.26], [-0.0, 8.12, 23.91], [-2.03, 2.03, 23.91], [-4.03, 2.04, 25.51], [-0.01, 8.07, 26.71], [-1.96, 2.05, 26.76], [1.94, 8.18, 28.0], [-0.06, 10.09, 28.49], [2.82, 6.79, 53.72], [0.34, 4.08, 53.72], [-3.29, 2.42, 52.76], [-1.08, 5.95, 52.76], [0.99, 7.66, 52.45], [-0.6, 2.29, 52.45], [-3.73, 11.38, 50.48], [1.9, 4.61, 50.49], [-2.28, 9.16, 49.97], [1.73, 7.25, 49.97], [-0.81, 7.07, 49.21], [-2.41, 1.69, 49.21], [2.66, 6.77, 47.51], [0.19, 4.01, 47.51], [-3.28, 2.13, 46.83], [-1.25, 6.18, 46.83], [0.92, 7.62, 46.15], [-0.67, 2.27, 46.15], [-3.72, 11.4, 44.43], [1.93, 4.58, 44.43], [-2.28, 9.23, 43.75], [1.78, 7.2, 43.75], [-0.83, 7.06, 43.07], [-2.42, 1.7, 43.07], [2.66, 6.77, 41.35], [0.19, 4.01, 41.35], [-3.28, 2.13, 40.67], [-1.25, 6.18, 40.67], [0.92, 7.62, 39.99], [-0.67, 2.27, 39.99], [-3.72, 11.4, 38.27], [1.93, 4.58, 38.27], [-2.28, 9.23, 37.59], [1.78, 7.2, 37.59], [-0.83, 7.06, 36.91], [-2.42, 1.7, 36.91], [2.65, 6.76, 35.21], [0.19, 4.04, 35.22], [-3.32, 2.15, 34.48], [-1.27, 6.18, 34.49], [0.9, 7.62, 33.86], [-0.7, 2.3, 33.89], [-3.7, 11.4, 32.15], [1.97, 4.54, 32.15], [-2.21, 9.28, 31.51], [1.89, 7.11, 31.57], [-0.74, 7.16, 30.76], [-2.2, 1.67, 30.87], [-3.26, 4.77, 53.72], [-1.69, 10.17, 53.72], [-5.31, 8.51, 52.76], [-7.16, 3.92, 52.76], [-5.1, 5.64, 52.45], [-2.63, 8.38, 52.45], [-1.7, 5.29, 50.48], [-4.19, 2.58, 50.49], [-0.25, 3.07, 49.97], [-4.35, 5.22, 49.97], [-6.9, 5.04, 49.21], [-4.43, 7.77, 49.21], [-3.43, 4.75, 47.51], [-1.84, 10.1, 47.51], [-5.31, 8.22, 46.83], [-7.34, 4.15, 46.83], [-5.17, 5.6, 46.15], [-2.7, 8.35, 46.15], [-1.69, 5.31, 44.43], [-4.16, 2.55, 44.43], [-0.25, 3.14, 43.75], [-4.3, 5.17, 43.75], [-6.92, 5.03, 43.07], [-4.45, 7.79, 43.07], [-3.43, 4.75, 41.35], [-1.84, 10.1, 41.35], [-5.31, 8.22, 40.67], [-7.34, 4.15, 40.67], [-5.17, 5.6, 39.99], [-2.7, 8.35, 39.99], [-1.69, 5.31, 38.27], [-4.16, 2.55, 38.27], [-0.25, 3.14, 37.59], [-4.3, 5.17, 37.59], [-6.92, 5.03, 36.91], [-4.45, 7.79, 36.91], [-3.42, 4.73, 35.18], [-1.82, 10.1, 35.19], [-5.32, 8.19, 34.54], [-7.37, 4.15, 34.53], [-5.19, 5.58, 33.86], [-2.71, 8.37, 33.85], [-1.68, 5.36, 32.02], [-4.11, 2.57, 32.0], [-0.18, 3.18, 31.58], [-4.31, 5.2, 31.49], [-7.0, 5.07, 30.81], [-4.4, 7.69, 30.81]], "relaxed_positions_A": [[-4.03, 4.06, 6.76], [-4.06, 6.08, 8.12], [-4.06, 4.06, 9.51], [-2.03, 6.09, 9.27], [-2.03, 4.06, 10.65], [-4.06, 4.06, 12.31], [-2.03, 6.09, 12.31], [-4.06, 6.09, 13.96], [-4.06, 4.06, 15.21], [-2.03, 6.09, 15.21], [-2.03, 4.06, 16.47], [-4.06, 4.06, 18.11], [-2.03, 6.09, 18.11], [-4.06, 6.09, 19.75], [-4.06, 4.06, 21.01], [-2.03, 6.09, 21.01], [-2.03, 4.06, 22.26], [-4.06, 4.06, 23.91], [-2.03, 6.09, 23.91], [-4.06, 6.13, 25.63], [-4.02, 4.07, 26.7], [-2.04, 6.08, 26.92], [-2.07, 4.0, 28.08], [-3.96, 4.82, 29.48], [-4.03, 8.12, 6.76], [-4.06, 10.14, 8.12], [-4.06, 8.12, 9.51], [-2.03, 10.15, 9.27], [-2.03, 8.12, 10.65], [-4.06, 8.12, 12.31], [-2.03, 10.15, 12.31], [-4.06, 10.15, 13.96], [-4.06, 8.12, 15.21], [-2.03, 10.15, 15.21], [-2.03, 8.12, 16.47], [-4.06, 8.12, 18.11], [-2.03, 10.15, 18.11], [-4.06, 10.15, 19.75], [-4.06, 8.12, 21.01], [-2.03, 10.15, 21.01], [-2.03, 8.12, 22.26], [-4.06, 8.12, 23.91], [-2.03, 10.15, 23.91], [-4.1, 10.18, 25.54], [-4.07, 8.18, 26.9], [-2.05, 10.15, 26.63], [-1.97, 8.25, 27.97], [-2.54, 10.02, 29.59], [-8.09, 4.06, 6.76], [-0.0, 2.02, 8.12], [-0.0, 0.0, 9.51], [-6.09, 6.09, 9.27], [-6.09, 4.06, 10.65], [0.0, 0.0, 12.31], [-6.09, 6.09, 12.31], [0.0, 2.03, 13.96], [0.0, 0.0, 15.21], [-6.09, 6.09, 15.21], [-6.09, 4.06, 16.47], [0.0, 0.0, 18.11], [-6.09, 6.09, 18.11], [0.0, 2.03, 19.75], [0.0, 0.0, 21.01], [-6.09, 6.09, 21.01], [-6.09, 4.06, 22.26], [0.0, 0.0, 23.91], [-6.09, 6.09, 23.91], [0.08, 2.01, 25.62], [-4.05, 12.16, 26.93], [-6.05, 6.1, 26.98], [-5.92, 3.88, 28.08], [-0.01, 3.76, 29.59], [0.03, 4.06, 6.76], [-0.0, 6.08, 8.12], [-0.0, 4.06, 9.51], [2.03, 6.09, 9.27], [2.02, 4.06, 10.65], [0.0, 4.06, 12.31], [2.03, 6.09, 12.31], [0.0, 6.09, 13.96], [0.0, 4.06, 15.21], [2.03, 6.09, 15.21], [2.03, 4.06, 16.47], [0.0, 4.06, 18.11], [2.03, 6.09, 18.11], [0.0, 6.09, 19.75], [0.0, 4.06, 21.01], [2.03, 6.09, 21.01], [2.03, 4.06, 22.26], [0.0, 4.06, 23.91], [2.03, 6.09, 23.91], [-0.04, 6.05, 25.52], [0.0, 4.07, 26.8], [1.98, 6.11, 26.79], [1.97, 4.18, 28.1], [2.21, 6.43, 29.65], [0.03, 8.12, 6.76], [-0.0, 10.14, 8.12], [-0.0, 8.12, 9.51], [-2.03, 2.03, 9.27], [2.02, 8.12, 10.65], [0.0, 8.12, 12.31], [-2.03, 2.03, 12.31], [0.0, 10.15, 13.96], [0.0, 8.12, 15.21], [-2.03, 2.03, 15.21], [2.03, 8.12, 16.47], [0.0, 8.12, 18.11], [-2.03, 2.03, 18.11], [0.0, 10.15, 19.75], [0.0, 8.12, 21.01], [-2.03, 2.03, 21.01], [2.03, 8.12, 22.26], [0.0, 8.12, 23.91], [-2.03, 2.03, 23.91], [-4.02, 2.04, 25.5], [-0.0, 8.07, 26.7], [-1.95, 2.05, 26.76], [1.95, 8.17, 27.99], [-0.07, 10.06, 28.5], [2.82, 6.79, 53.73], [0.34, 4.07, 53.73], [-3.29, 2.41, 52.78], [-1.08, 5.94, 52.78], [0.99, 7.66, 52.47], [-0.61, 2.28, 52.47], [-3.74, 11.37, 50.5], [1.9, 4.6, 50.5], [-2.29, 9.15, 49.98], [1.73, 7.24, 49.98], [-0.82, 7.06, 49.22], [-2.41, 1.68, 49.22], [2.66, 6.77, 47.52], [0.19, 4.0, 47.52], [-3.28, 2.12, 46.84], [-1.26, 6.17, 46.84], [0.91, 7.62, 46.16], [-0.67, 2.26, 46.16], [-3.72, 11.39, 44.44], [1.92, 4.57, 44.44], [-2.28, 9.22, 43.76], [1.78, 7.19, 43.76], [-0.83, 7.05, 43.08], [-2.42, 1.7, 43.08], [2.66, 6.77, 41.36], [0.19, 4.0, 41.36], [-3.28, 2.12, 40.68], [-1.26, 6.17, 40.68], [0.91, 7.62, 40.0], [-0.67, 2.26, 40.0], [-3.72, 11.39, 38.28], [1.92, 4.57, 38.28], [-2.28, 9.22, 37.6], [1.78, 7.19, 37.6], [-0.83, 7.05, 36.92], [-2.42, 1.7, 36.92], [2.64, 6.75, 35.22], [0.18, 4.04, 35.23], [-3.33, 2.15, 34.48], [-1.28, 6.17, 34.5], [0.9, 7.63, 33.87], [-0.7, 2.29, 33.9], [-3.72, 11.39, 32.15], [1.96, 4.54, 32.15], [-2.22, 9.26, 31.5], [1.87, 7.13, 31.57], [-0.77, 7.14, 30.75], [-2.2, 1.67, 30.86], [-3.27, 4.76, 53.73], [-1.69, 10.16, 53.73], [-5.32, 8.5, 52.78], [-7.17, 3.91, 52.78], [-5.1, 5.63, 52.47], [-2.64, 8.37, 52.47], [-1.71, 5.28, 50.5], [-4.19, 2.57, 50.5], [-0.26, 3.06, 49.98], [-4.36, 5.21, 49.98], [-6.9, 5.03, 49.22], [-4.44, 7.77, 49.22], [-3.43, 4.74, 47.52], [-1.84, 10.09, 47.52], [-5.31, 8.21, 46.84], [-7.34, 4.14, 46.84], [-5.17, 5.59, 46.16], [-2.7, 8.35, 46.16], [-1.69, 5.31, 44.44], [-4.16, 2.54, 44.44], [-0.25, 3.13, 43.76], [-4.31, 5.16, 43.76], [-6.92, 5.02, 43.08], [-4.45, 7.78, 43.08], [-3.43, 4.74, 41.36], [-1.84, 10.09, 41.36], [-5.31, 8.21, 40.68], [-7.34, 4.14, 40.68], [-5.17, 5.59, 40.0], [-2.7, 8.35, 40.0], [-1.69, 5.31, 38.28], [-4.16, 2.54, 38.28], [-0.25, 3.13, 37.6], [-4.31, 5.16, 37.6], [-6.92, 5.02, 36.92], [-4.45, 7.78, 36.92], [-3.43, 4.71, 35.19], [-1.83, 10.09, 35.2], [-5.33, 8.18, 34.55], [-7.37, 4.14, 34.54], [-5.19, 5.58, 33.87], [-2.7, 8.35, 33.85], [-1.7, 5.34, 32.01], [-4.12, 2.55, 31.98], [-0.18, 3.16, 31.58], [-4.32, 5.21, 31.49], [-6.99, 5.06, 30.82], [-4.42, 7.69, 30.81]], "largest_force_eV_per_A": 0.056}, "notes_on_the_results": {"warnings": ["The interface has rearranged, moving an atom of F in LaOF by 2.7 Å. The work includes that, and another search could end elsewhere."]}, "run_times": ["structure search with the learned potential PET-MAD and D3 (216 atoms): 485 s on 16 vCPUs (AMD EPYC).", "r²SCAN+rVV10 potentials and edges of a bulk crystal in our DFT code, 2 runs (6 to 12 atoms): 4 s each on 16 vCPUs (AMD EPYC).", "HSE06 band edges of a bulk crystal in our DFT code, 2 runs (6 to 12 atoms): 8 to 35 s each on 16 vCPUs (AMD EPYC, Intel Xeon).", "r²SCAN+rVV10 relaxation of a slab in our DFT code, 3 runs (96 to 216 atoms): 50 to 1,280 s each on 16 vCPUs (AMD EPYC, Intel Xeon).", "r²SCAN+rVV10 single point of a slab in our DFT code (216 atoms): 724 s on 60 vCPUs (AMD EPYC).", "r²SCAN+rVV10 single point of a slab in our DFT code, 2 runs (96 to 120 atoms): 129 to 183 s each on 16 vCPUs (AMD EPYC, Intel Xeon)."]}